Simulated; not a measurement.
{"property": "how strain changes a point defect's energies", "host": "crystalline InGaZnO4 with Ga and Zn ordered", "formula": "InGaZnO4", "defect": "Sn on a site of Ga paired with a vacancy of Zn", "symbol": "Sn_Ga–v_Zn", "method": "Plane-wave PAW DFT, in a supercell of 168 sites with one k-point away from Γ, Gaussian smearing of 0.01 eV and no symmetry, at 0 K and without vibrations, dispersion or spin–orbit coupling. Each charge starts from its own lowest site, structure and spin, which a search of many sites, rebonded shapes and random moves had found in r²SCAN and HSE06, without strain and with an older build. HSE06 relaxed the atoms to 0.005 eV/Å without strain, and to 0.01 at each strain of the series. DD-r²SCAN and r²SCAN each moved the atoms again, without strain. Each method has its own lattice and elastic constants, and its cutoff's middle is 510 eV in HSE06, 570 eV in DD-r²SCAN and 570 eV in r²SCAN. DD-r²SCAN is a dielectric-dependent global hybrid on r²SCAN, whose 24.7% of exact exchange is the inverse of r²SCAN's optical permittivity. Each relaxed cell was searched for lower electronic states. A strained one starts from the unstrained structure and magnetic order, so another form may come lower under strain. Dipoles come from the stress less the perfect supercell's, averaged over the defect's own symmetry. Charged formation energies have Kumagai and Oba's correction, with r²SCAN's static permittivity and its slope in the strain. Their dipoles take the band edge's own slope, in place of the program's estimated offset.", "known_error": "Against measurements, and as a share of their mean size, HSE06 missed the volumes of 12 dopants in Si, Ge, GaAs and diamond by 20% on average, the pressure shifts of 16 levels in Si, Ge, GaAs and InP by 19%, and the traceless dipoles of 6 defects in Si and diamond by 26%, with every clear sign right. Most of those levels' shifts are largely the band's own. No other host was checked, and so no oxide or nitride.", "definitions": "Strain and stress are positive in tension. The conventional cell's a lies along x and its b in the plane of x and y, and tensors are listed as xx, yy, zz, yz, xz and xy. The elastic dipole is minus the formation energy's slope in the strain, with the atoms' chemical potentials fixed. The relaxation volume is that energy's slope in the pressure, where 1 Å³ is 6.24 meV/GPa. It's the crystal's change of volume at a fixed number of sites. An atom's listed neighbours are only its nearest, and may leave out bonds that are over about a tenth longer. So these volumes and the series leave out the new site that a vacancy's atom may take elsewhere, which its formation volume and enthalpy would include. A charged defect's values depend on where its electrons go, and have the Fermi level tied to the valence band's top unless they name the conduction band. Where a strain splits either edge, dipoles and slopes take its mean, while the series takes the highest valence state and the lowest conduction one. Under biaxial strain the crystal is a film on the named plane with a free face, and under uniaxial stress a bar along the named direction with free sides, both by linear elasticity. The values hold only for the printed form and its copies under the host's symmetry. Any form on an unlike site or along an unlike bond wasn't strained, though it can lie close in energy and have slopes of the other sign.", "notes": ["By the search it can also take the charge +2, at which it wasn't strained."], "host_crystal": {"space_group": "P2/m", "a_b_c_Å": {"HSE06": [5.751, 3.292, 8.862], "DD-r²SCAN": [5.718, 3.272, 8.774], "r²SCAN": [5.758, 3.296, 8.828]}, "β_in_HSE06_degrees": 103.1, "volume_per_atom_Å3": {"HSE06": 11.67, "DD-r²SCAN": 11.42, "r²SCAN": 11.65}, "bulk_modulus_GPa": {"HSE06": 171, "DD-r²SCAN": 189, "r²SCAN": 176}, "elastic_constants_in_HSE06_GPa": {"C11": 278, "C12": 146, "C13": 133, "C15": 8, "C22": 283, "C23": 132, "C25": -10, "C33": 206, "C35": 2, "C44": 73, "C46": -11, "C55": 71, "C66": 66}, "band_gap_eV": {"HSE06": 3.03, "DD-r²SCAN": 4.2, "r²SCAN": 1.79}, "gap_under_pressure_meV_per_GPa": {"HSE06": 23.1, "DD-r²SCAN": 23.0, "r²SCAN": 19.7}, "dipole_to_add_per_unit_charge_for_the_conduction_band_in_HSE06_eV": [6.1, 8.3, 1.0, 0.0, 0.0, 0.0]}, "states": [{"charge": -1, "net_spin_μB": 0, "structure_in_HSE06": {"point_group_within_0.1_Å": "1", "in_words": "One Sn has 5 O at 1.95 to 2.05 Å, and lies on a site of Ga, which in the perfect crystal has 5 neighbours at a mean 1.95 Å. A site of Zn, which in the perfect crystal has 5 neighbours at a mean 2.06 Å, is empty, with 4 O at 2.05 to 2.19 Å and 1 O at 2.52 Å from its middle.", "nearest_atoms_Å": ["Sn -0.51 0.82 1.23", "O 0.43 -0.89 1.26", "O -2.48 0.82 1.11", "O 0.47 2.56 1.17", "O -0.63 0.99 -0.79", "O 0.56 -0.81 -3.30", "O -0.51 0.86 3.28", "O -0.59 -2.58 -0.74", "O 2.65 -0.81 -0.87"]}, "Bader_charges_and_volumes_in_HSE06": "Sn +2.53 e and 11.2 Å³; the perfect host's Ga +1.99 e and 8.0 Å³; the perfect host's In +1.98 e and 11.6 Å³; the perfect host's O -1.33 e and 13.1 Å³; the perfect host's Zn +1.35 e and 9.8 Å³", "elastic_dipole_eV": {"HSE06": [9.9, 10.2, 4.9, -0.5, -0.4, 0.1], "DD-r²SCAN": [10.0, 10.5, 4.7, -0.6, -0.2, 0.1], "r²SCAN": [8.8, 9.1, 3.5, -0.6, 0.1, 0.2]}, "relaxation_volume_Å3": {"HSE06": 6.9, "DD-r²SCAN": 6.4, "r²SCAN": 5.8}, "relaxation_volume_with_the_Fermi_level_at_the_conduction_band_Å3": {"HSE06": 3.2, "DD-r²SCAN": 2.7, "r²SCAN": 2.7}, "slopes_of_the_formation_energy": {"meV_per_%_of_biaxial_strain": {"(0 0 1)": {"HSE06": -137, "DD-r²SCAN": -147, "r²SCAN": -136}}, "meV_per_%_of_strain_under_uniaxial_stress": {"[1 0 0]": {"HSE06": -45, "DD-r²SCAN": -45, "r²SCAN": -42}}}}], "agreement_of_the_methods": "Each of the defect's volumes and slopes has 3 methods. Of the 4 that aren't close to zero, they agree on every sign, and their range is a median 12% of the largest size.", "series_in_HSE06": {"hydrostatic_pressure": {"volume_change_%": [-1.5, 0.0, 1.5], "pressure_GPa": [2.68, 0.0, -2.45], "band_gap_eV": [3.092, 3.032, 2.974], "charge_-1": {"change_in_formation_energy_meV": [100, 0, -118], "mean_distance_from_Sn_to_its_5_nearest_O_Å": [1.995, 2.003, 2.01], "mean_distance_from_an_empty_site_of_Zn_to_its_neighbours_Å": [2.181, 2.214, 2.247]}}, "biaxial_strain_on_(0 0 1)": {"strain_%": [-2.0, -1.0, 0.0, 1.0, 2.0], "stress_GPa": [-5.47, -2.64, 0.0, 2.47, 4.77], "volume_change_per_unit_strain": 0.71, "band_gap_eV": [3.303, 3.166, 3.032, 2.904, 2.783], "rise_of_the_valence_top_beyond_its_mean_slope_meV": [0, 0, 0, -1, -5], "charge_-1": {"change_in_formation_energy_meV": [266, 136, 0, -138, -279], "mean_distance_from_Sn_to_its_5_nearest_O_Å": [1.997, 2.0, 2.003, 2.006, 2.009], "mean_distance_from_an_empty_site_of_Zn_to_its_neighbours_Å": [2.201, 2.208, 2.214, 2.219, 2.226]}}, "uniaxial_stress_along_[1 0 0]": {"strain_%": [-1.0, 0.0, 1.0], "stress_GPa": [-1.73, 0.0, 1.7], "volume_change_per_unit_strain": 0.24, "band_gap_eV": [3.063, 3.032, 3.002], "charge_-1": {"change_in_formation_energy_meV": [44, 0, -47], "mean_distance_from_Sn_to_its_5_nearest_O_Å": [2.002, 2.003, 2.003], "mean_distance_from_an_empty_site_of_Zn_to_its_neighbours_Å": [2.211, 2.214, 2.216]}}}, "run_times": ["HSE06 relaxation and search for lower states of the perfect supercell, in the DFT code (168 atoms): 39 s on one H100.", "HSE06 relaxation and search for lower states, in the DFT code (167 atoms): 36 s on one H200.", "HSE06 relaxations and searches for lower states under strain of the perfect supercell, in the DFT code, 3 runs (168 atoms): 62 to 110 s each on one H200.", "HSE06 relaxations and searches for lower states under strain, in the DFT code (167 atoms): 199 s on one H200.", "DD-r²SCAN relaxation and search for lower states of the perfect supercell, in the DFT code (168 atoms): 48 s on one H200.", "DD-r²SCAN relaxation and search for lower states, in the DFT code (167 atoms): 42 s on one H200.", "r²SCAN relaxation and search for lower states of the perfect supercell, in the DFT code (168 atoms): 88 s on 16 vCPUs (AMD EPYC).", "r²SCAN relaxation and search for lower states, in the DFT code (167 atoms): 142 s on 16 vCPUs (AMD EPYC)."]}